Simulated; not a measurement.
{"material": "P2₁/c Ca₃WO₆(001) on Fm-3m BaTe(100)", "family": "junctions of semiconductors and insulators", "design": {"substrate": "BaTe", "film": "Ca3WO6", "fit": 1}, "method": "One abrupt interface between two stoichiometric slabs in vacuum, at 0 K, with the film strained to the substrate. Indices are on the axes of each space group's standard setting. Each crystal was relaxed beforehand in r²SCAN+rVV10 in VASP. The learned potential PET-MAD ranked its faces and endings, and with D3 chose the arrangement, and but for magnetic metals and some other magnets set the film's thinning and inner displacements and each slab's far face, which DFT holds as they are. r²SCAN+rVV10 in our DFT code (PAW, 480 eV, dipole correction) relaxed up to 6 Å on each side of the interface, and the same atoms of each slab alone, for up to three pairs of endings. The values are those of the pair with the highest work of separation less the cost of its two cuts, which is the potential's less what the bare slabs gain in DFT. Band edges are those of the unstrained bulk crystals in HSE06, plus any spin–orbit shift from r²SCAN in VASP, lined up by the atoms' potentials in each slab's middle, and followed to the interface along any field there.", "check_against_measurements": {"summary": "The valence offsets were compared with published measurements on 103 pairs, whatever face was measured, and the conduction offsets on 40, many of them derived from measured gaps. They were 0.91 and 0.93 eV off (root mean square). Half of the valence offsets were within 0.38 eV, but 19 missed by over 1 eV, and the worst by 3.9 eV. Sorted afterwards, those with a face that is said to be made neutral by a partly filled plane, or with a warning of a field, did no better than predicting no change, and those with a gap of over 6 eV were about 1.2 eV off. The work and the dipole are unchecked. About a fifth of the library was added after this comparison: most of its magnets, ordered alloys and semimetals, every crystal of over 24 atoms, and those with Pr, Nd or a noble gas.", "properties": {"valence offset": {"bar": "missed, with a mean error in a change of 0.92 eV, against a bar of 0.35 and 1.76 for predicting no change", "least_change_taken_as_resolved": "0.95 eV"}, "conduction offset": {"bar": "missed, with a mean error in a change of 0.70 eV, against a bar of 0.35 and 1.42 for predicting no change", "least_change_taken_as_resolved": "0.95 eV"}}}, "known_limit": "Our DFT code often warns that a k-mesh, which is shifted off Γ, lacks the crystal's symmetry. For 107 bulk crystals with that warning, the HSE06 gaps were within 0.1 eV of VASP's. Its effect on the slabs is untested.", "warnings": ["Nothing tests how far the two crystals would react in time, or whether this interface could be grown. Other faces, endings or oxygen contents can give very different values."], "substrate": {"formula": "BaTe", "space_group": "Fm-3m", "lattice_lengths_A": [7.02, 7.02, 7.02], "face": "(100)", "cells_in_the_ending": 1, "outer_planes_before_relaxing": "BaTe, BaTe at 3.5 Å", "on_the_relaxed_bare_face": "each element's outermost atom lies at a depth of 0.0 Å for Te and 0.1 Å for Ba", "hse06_gap_eV": 2.04, "r2scan_rvv10_gap_without_spin_orbit_coupling_eV": 1.92, "spin_orbit_coupling_included": true, "bare_ionisation_energy_eV": 4.57, "bare_electron_affinity_eV": 2.53}, "film": {"formula": "Ca3WO6", "space_group": "P2_1/c", "lattice_lengths_A": [5.518, 5.811, 9.664], "face": "(001)", "cells_in_the_ending": 1, "outer_planes_before_relaxing": "Ca₂O, O at 0.4 Å, O₂ at 1.7 Å, CaW at 2.2 Å", "on_the_relaxed_bare_face": "each element's outermost atom lies at a depth of 0.0 Å for O, 0.1 Å for Ca and 2.2 Å for W", "note": "The lattice lengths are the unstrained crystal's, and the bare levels the strained film's.", "hse06_gap_eV": 4.62, "r2scan_rvv10_gap_without_spin_orbit_coupling_eV": 3.63, "spin_orbit_coupling_included": true, "bare_ionisation_energy_eV": 5.77, "bare_electron_affinity_eV": 1.15}, "fit": "4 cells of Ca₃WO₆(001) on 5 of BaTe(100), with [010] along [01-3], in 123.2 Å² and 260 atoms; the film is strained by +0.6% and −4.5% in the plane and +1.7% along its normal", "values": {"valence_offset_eV": -2.16, "conduction_offset_eV": 0.41, "work_of_separation_J_per_m2": 0.66, "shortest_distance_across_A": 2.53, "interface_dipole_eV": -0.97, "alignment": "straddling (type I), with the lower conduction edge in BaTe and the higher valence edge in BaTe"}, "standard_errors": {}, "definitions": {"valence_offset_eV": "The film's valence edge less the substrate's.", "conduction_offset_eV": "The film's conduction edge less the substrate's.", "work_of_separation_J_per_m2": "The energy to part the interface into two relaxed slabs, with the film still strained.", "shortest_distance_across_A": "The shortest distance between an atom of the substrate and one of the film.", "interface_dipole_eV": "How far joining raises the film's levels against the substrate's, from where a common vacuum level puts them."}, "search": ["the learned potential PET-MAD, with D3's dispersion, relaxed 32 placings of 2 pairs of endings, and has a work of separation of 0.71 J/m² for this one", "BaTe ends, before relaxing and in one cell of its face, in BaTe, BaTe at 3.5 Å", "Ca₃WO₆ ends, before relaxing and in one cell of its face, in Ca₂O, O at 0.4 Å, O₂ at 1.7 Å, CaW at 2.2 Å"], "other_endings": ["in the same DFT with Ca₃WO₆ ending in O₂, CaW at 0.6 Å, O₂ at 1.1 Å, Ca₂O at 2.5 Å, which ranks 0.10 J/m² behind: valence offset −2.43 eV, conduction offset +0.15 eV, dipole −0.29 eV and work of separation 0.56 J/m², with a bare ionisation energy of 6.72 eV for Ca₃WO₆ and O–Ba nearest across (its joined cell's furthest atom, of O, moved 1.43 Å; less sure, for a rearranged joined cell)"], "bonding": "shortest distance across 2.53 Å (O–Ba, the film's atom first); contacts within 1.17 times their covalent radii and 0.7 Å of both atoms' shortest: O–Ba 4.1 per nm² at 2.53–2.78 Å, Ca–Te 4.9 per nm² at 3.12–3.52 Å, Ca–Ba 0.8 per nm² at 3.40 Å", "structure": {"cell_A": [[4.964, 9.928, 0.0], [-9.928, 4.964, 0.0], [0.0, 0.0, 53.76]], "symbols": "Ba Te Ba Te Ba Te Ba Te Ba Te Ba Te Ba Te Ba Te Ba Te Ba Te Ba Te Ba Te Ba Te Ba Te Ba Te Ba Te Ba Te Ba Te Ba Te Ba Te Ba Te Ba Te Ba Te Ba Te Ba Te Ba Te Ba Te Ba Te Ba Te Ba Te O O Ca W O O O Ca Ca O O O Ca W O O O Ca Ca O O O Ca W O O O Ca Ca O O O Ca W O O O Ca Ca O O O Ca W O O O Ca Ca O O O Ca W O O O Ca Ca O O O Ca W O O O Ca Ca O O O Ca W O O O Ca Ca O O O Ca W O O O Ca Ca O O O Ca W O O O Ca Ca O O O Ca W O O O Ca Ca O O O Ca W O O O Ca Ca O O O Ca W O O O Ca Ca O O O Ca W O O O Ca Ca O O O Ca W O O O Ca Ca O O O Ca W O O O Ca Ca O O O Ca W O O O Ca Ca O O O Ca W O O O Ca Ca O O O Ca W O O O Ca Ca O O O Ca W O O O Ca Ca O", "substrate_atoms": 60, "positions_from_the_learned_potential_A": [[-2.48, 7.45, 7.29], [-4.96, 4.97, 7.21], [-4.96, 4.97, 10.69], [-2.48, 7.45, 10.71], [-2.48, 7.45, 14.21], [-4.96, 4.96, 14.21], [-4.96, 4.96, 17.72], [-2.48, 7.45, 17.72], [-2.47, 7.45, 21.24], [-4.92, 4.94, 21.18], [-4.69, 5.14, 24.76], [-2.43, 7.59, 24.71], [-2.48, 12.41, 7.29], [-4.96, 9.93, 7.21], [-4.96, 9.93, 10.69], [-2.48, 12.42, 10.71], [-2.48, 12.41, 14.21], [-4.96, 9.93, 14.21], [-4.96, 9.93, 17.72], [-2.48, 12.41, 17.72], [-2.5, 12.44, 21.27], [-4.96, 9.95, 21.27], [-5.06, 9.91, 24.88], [-2.53, 12.54, 24.9], [-7.44, 7.45, 7.29], [-9.92, 4.97, 7.21], [-9.92, 4.97, 10.69], [-7.44, 7.45, 10.71], [-7.45, 7.45, 14.21], [-0.0, 0.0, 14.21], [0.0, 0.0, 17.72], [-7.45, 7.45, 17.72], [-7.41, 7.41, 21.15], [4.93, 9.9, 21.23], [4.82, 9.78, 24.78], [-7.28, 7.27, 24.5], [2.49, 7.45, 7.29], [0.0, 4.97, 7.21], [0.01, 4.97, 10.69], [2.49, 7.45, 10.71], [2.48, 7.45, 14.21], [0.0, 4.96, 14.21], [-0.0, 4.96, 17.72], [2.48, 7.45, 17.72], [2.44, 7.42, 21.25], [0.01, 4.92, 21.24], [0.27, 4.6, 24.79], [2.27, 7.39, 24.77], [-2.48, 2.49, 7.29], [0.0, 9.93, 7.21], [0.01, 9.93, 10.69], [-2.48, 2.49, 10.71], [-2.48, 2.48, 14.21], [0.0, 9.93, 14.21], [-0.0, 9.93, 17.72], [-2.48, 2.48, 17.72], [-2.46, 2.47, 21.22], [-0.01, 9.96, 21.16], [-0.18, 10.09, 24.63], [-2.44, 2.43, 24.74], [-6.56, 9.02, 46.55], [-8.67, 6.6, 45.91], [1.09, 3.83, 45.95], [-7.89, 5.0, 45.52], [0.5, 5.8, 45.15], [-1.2, 3.3, 45.41], [-6.11, 9.9, 43.83], [-0.29, 1.62, 43.82], [-6.27, 7.52, 43.78], [1.41, 3.23, 43.55], [0.8, 5.52, 42.25], [-0.9, 3.45, 42.24], [-7.75, 4.91, 41.66], [0.95, 3.69, 41.75], [-7.16, 8.83, 41.28], [-8.88, 6.82, 41.18], [0.48, 4.21, 39.92], [-6.73, 7.18, 39.74], [2.12, 5.86, 39.66], [-2.1, 2.4, 39.48], [-6.8, 8.9, 38.23], [-8.69, 6.51, 38.12], [0.95, 3.68, 37.67], [-7.74, 4.92, 37.67], [0.66, 5.82, 37.22], [-1.23, 3.43, 37.12], [-5.94, 9.93, 35.87], [-0.23, 1.51, 35.68], [-1.3, 5.15, 35.61], [1.41, 3.15, 35.43], [0.85, 5.5, 34.17], [-0.87, 3.49, 34.06], [-7.72, 4.91, 33.62], [0.97, 3.67, 33.62], [-7.11, 8.81, 33.18], [-8.84, 6.8, 33.07], [0.55, 4.22, 31.83], [-6.65, 7.2, 31.55], [2.17, 5.87, 31.52], [-2.05, 2.37, 31.57], [-6.72, 8.85, 29.84], [-8.78, 6.51, 29.97], [0.81, 3.71, 29.64], [-7.63, 4.99, 29.53], [0.98, 5.83, 29.48], [-1.36, 3.69, 29.45], [-5.94, 9.68, 27.46], [-0.3, 1.4, 27.93], [-1.85, 4.56, 27.46], [0.66, 3.54, 27.29], [-4.08, 13.99, 46.55], [-6.19, 11.56, 45.91], [3.58, 8.79, 45.95], [-5.41, 9.96, 45.52], [2.98, 10.77, 45.15], [1.28, 8.26, 45.41], [-8.59, 4.94, 43.83], [2.19, 6.58, 43.82], [-3.79, 12.49, 43.78], [3.89, 8.19, 43.55], [3.28, 10.48, 42.25], [1.58, 8.41, 42.24], [-5.27, 9.88, 41.66], [3.43, 8.66, 41.75], [-4.68, 13.8, 41.28], [-6.4, 11.79, 41.18], [2.97, 9.17, 39.92], [-4.25, 12.14, 39.74], [-0.36, 0.89, 39.66], [0.39, 7.36, 39.48], [-4.32, 13.86, 38.23], [-6.21, 11.47, 38.12], [3.43, 8.65, 37.67], [-5.26, 9.89, 37.67], [3.14, 10.78, 37.22], [1.25, 8.4, 37.12], [-8.42, 4.97, 35.87], [2.26, 6.47, 35.68], [1.18, 10.11, 35.61], [3.89, 8.12, 35.43], [3.33, 10.46, 34.17], [1.61, 8.46, 34.06], [-5.24, 9.88, 33.62], [3.45, 8.63, 33.62], [-4.63, 13.77, 33.18], [-6.36, 11.77, 33.07], [3.0, 9.09, 31.81], [-4.21, 12.15, 31.61], [-0.32, 0.85, 31.59], [0.41, 7.39, 31.42], [-4.24, 13.79, 29.97], [-6.03, 11.46, 29.53], [3.42, 8.64, 29.61], [-5.11, 9.74, 29.28], [3.23, 10.79, 29.56], [1.27, 8.28, 28.87], [-8.23, 5.25, 27.73], [2.31, 6.33, 27.79], [1.64, 10.05, 27.61], [3.97, 9.19, 27.3], [-1.6, 6.54, 46.55], [-3.7, 4.12, 45.91], [-3.87, 6.31, 45.95], [-2.93, 2.52, 45.52], [-4.46, 8.28, 45.15], [-6.16, 5.78, 45.41], [-1.14, 7.42, 43.83], [-5.26, 4.1, 43.82], [-1.31, 5.04, 43.78], [-3.55, 5.71, 43.55], [-4.17, 8.0, 42.25], [-5.87, 5.93, 42.24], [-2.79, 2.43, 41.66], [-4.01, 6.18, 41.75], [-2.19, 6.35, 41.28], [-3.92, 4.34, 41.18], [-4.48, 6.69, 39.92], [-1.76, 4.69, 39.74], [-2.84, 8.34, 39.66], [-7.06, 4.88, 39.48], [-1.83, 6.41, 38.23], [-3.73, 4.03, 38.12], [-4.01, 6.16, 37.67], [-2.78, 2.44, 37.67], [-4.31, 8.3, 37.22], [-6.2, 5.91, 37.12], [-0.97, 7.45, 35.87], [-5.19, 3.99, 35.68], [-6.27, 7.63, 35.61], [-3.55, 5.63, 35.43], [-4.11, 7.98, 34.17], [-5.84, 5.97, 34.06], [-2.75, 2.43, 33.62], [-3.99, 6.15, 33.62], [-2.15, 6.33, 33.18], [-3.88, 4.32, 33.07], [-4.44, 6.68, 31.81], [-1.73, 4.69, 31.69], [-2.79, 8.26, 31.48], [-7.11, 4.87, 31.38], [-1.85, 6.44, 30.27], [-3.81, 3.99, 30.17], [-4.04, 6.03, 29.28], [-2.77, 2.46, 29.83], [-4.04, 8.26, 28.97], [-6.25, 6.19, 29.25], [-0.95, 6.86, 27.88], [-5.07, 3.02, 27.45], [-7.11, 7.6, 27.57], [-4.04, 5.01, 27.18], [0.89, 11.5, 46.55], [-1.22, 9.08, 45.91], [-1.39, 11.28, 45.95], [-0.45, 7.48, 45.52], [-1.98, 13.25, 45.15], [-3.68, 10.74, 45.41], [-3.62, 2.46, 43.83], [-2.77, 9.07, 43.82], [1.17, 10.0, 43.78], [-1.07, 10.67, 43.55], [-1.69, 12.96, 42.25], [-3.39, 10.9, 42.24], [-0.31, 7.39, 41.66], [-1.53, 11.14, 41.75], [0.29, 11.31, 41.28], [-1.44, 9.31, 41.18], [-2.0, 11.66, 39.92], [0.72, 9.66, 39.74], [-5.32, 3.37, 39.66], [-4.58, 9.84, 39.48], [0.65, 11.38, 38.23], [-1.24, 8.99, 38.12], [-1.53, 11.13, 37.67], [-0.29, 7.4, 37.67], [-1.82, 13.26, 37.22], [-3.72, 10.88, 37.12], [-3.46, 2.48, 35.87], [-2.71, 8.95, 35.68], [-3.79, 12.6, 35.61], [-1.07, 10.6, 35.43], [-1.63, 12.95, 34.17], [-3.36, 10.94, 34.06], [-0.27, 7.39, 33.62], [-1.51, 11.12, 33.62], [0.33, 11.29, 33.18], [-1.39, 9.28, 33.07], [-1.99, 11.62, 31.78], [0.74, 9.64, 31.63], [-5.37, 3.4, 31.67], [-4.54, 9.87, 31.11], [0.59, 11.41, 30.14], [-1.15, 8.94, 29.84], [-1.56, 11.11, 29.53], [-0.27, 7.24, 29.6], [-6.74, 3.39, 28.98], [-3.62, 10.76, 28.54], [-2.94, 2.39, 27.92], [-2.14, 8.87, 27.62], [-4.06, 12.9, 27.77], [-0.54, 10.55, 27.21]], "relaxed_positions_A": [[-2.48, 7.45, 7.29], [-4.96, 4.97, 7.21], [-4.96, 4.97, 10.69], [-2.48, 7.45, 10.71], [-2.48, 7.45, 14.21], [-4.96, 4.96, 14.21], [-4.96, 4.96, 17.72], [-2.48, 7.45, 17.72], [-2.47, 7.45, 21.23], [-4.92, 4.94, 21.2], [-4.7, 5.15, 24.76], [-2.43, 7.59, 24.72], [-2.48, 12.41, 7.29], [-4.96, 9.93, 7.21], [-4.96, 9.93, 10.69], [-2.48, 12.42, 10.71], [-2.48, 12.41, 14.21], [-4.96, 9.93, 14.21], [-4.96, 9.93, 17.72], [-2.48, 12.41, 17.72], [-2.5, 12.45, 21.26], [-4.97, 9.95, 21.28], [-5.06, 9.91, 24.86], [-2.53, 12.53, 24.9], [-7.44, 7.45, 7.29], [-9.92, 4.97, 7.21], [-9.92, 4.97, 10.69], [-7.44, 7.45, 10.71], [-7.45, 7.45, 14.21], [0.0, 0.0, 14.21], [0.0, 0.0, 17.72], [-7.45, 7.45, 17.72], [-7.42, 7.41, 21.15], [4.93, 9.9, 21.25], [4.82, 9.78, 24.8], [-7.29, 7.26, 24.5], [2.49, 7.45, 7.29], [0.0, 4.97, 7.21], [0.01, 4.97, 10.69], [2.49, 7.45, 10.71], [2.48, 7.45, 14.21], [0.0, 4.96, 14.21], [0.0, 4.96, 17.72], [2.48, 7.45, 17.72], [2.45, 7.43, 21.24], [0.01, 4.92, 21.26], [0.27, 4.61, 24.81], [2.26, 7.4, 24.78], [-2.48, 2.49, 7.29], [0.0, 9.93, 7.21], [0.01, 9.93, 10.69], [-2.48, 2.49, 10.71], [-2.48, 2.48, 14.21], [0.0, 9.93, 14.21], [0.0, 9.93, 17.72], [-2.48, 2.48, 17.72], [-2.47, 2.48, 21.21], [-0.02, 9.96, 21.18], [-0.18, 10.08, 24.63], [-2.44, 2.43, 24.75], [-6.56, 9.02, 46.57], [-8.66, 6.6, 45.93], [1.1, 3.83, 45.97], [-7.89, 5.0, 45.54], [0.5, 5.8, 45.17], [-1.2, 3.29, 45.43], [-6.1, 9.9, 43.85], [-0.29, 1.62, 43.84], [-6.27, 7.52, 43.8], [1.42, 3.22, 43.57], [0.8, 5.51, 42.26], [-0.9, 3.45, 42.25], [-7.75, 4.91, 41.68], [0.96, 3.69, 41.76], [-7.15, 8.83, 41.3], [-8.88, 6.82, 41.19], [0.49, 4.21, 39.93], [-6.72, 7.17, 39.75], [2.13, 5.85, 39.68], [-2.09, 2.39, 39.5], [-6.79, 8.89, 38.25], [-8.69, 6.51, 38.14], [0.95, 3.68, 37.69], [-7.74, 4.92, 37.69], [0.66, 5.81, 37.24], [-1.23, 3.43, 37.14], [-5.94, 9.93, 35.88], [-0.22, 1.5, 35.7], [-1.3, 5.15, 35.63], [1.42, 3.15, 35.45], [0.86, 5.5, 34.19], [-0.87, 3.49, 34.08], [-7.71, 4.91, 33.64], [0.97, 3.67, 33.64], [-7.11, 8.81, 33.2], [-8.84, 6.8, 33.09], [0.54, 4.22, 31.85], [-6.64, 7.19, 31.56], [2.17, 5.87, 31.52], [-2.04, 2.36, 31.59], [-6.73, 8.86, 29.86], [-8.78, 6.51, 29.97], [0.82, 3.71, 29.66], [-7.63, 4.99, 29.54], [0.98, 5.84, 29.49], [-1.35, 3.68, 29.45], [-5.92, 9.7, 27.49], [-0.28, 1.41, 27.94], [-1.85, 4.55, 27.46], [0.69, 3.55, 27.31], [-4.07, 13.98, 46.57], [-6.18, 11.56, 45.93], [3.58, 8.79, 45.97], [-5.41, 9.96, 45.54], [2.98, 10.76, 45.17], [1.29, 8.26, 45.43], [-8.59, 4.94, 43.85], [2.19, 6.58, 43.84], [-3.79, 12.48, 43.8], [3.9, 8.19, 43.57], [3.28, 10.48, 42.26], [1.58, 8.41, 42.25], [-5.27, 9.87, 41.68], [3.44, 8.66, 41.76], [-4.67, 13.79, 41.3], [-6.4, 11.79, 41.19], [2.97, 9.17, 39.93], [-4.24, 12.14, 39.75], [-0.36, 0.89, 39.68], [0.39, 7.36, 39.5], [-4.31, 13.86, 38.25], [-6.2, 11.47, 38.14], [3.44, 8.64, 37.69], [-5.25, 9.88, 37.69], [3.14, 10.78, 37.24], [1.25, 8.39, 37.14], [-8.42, 4.96, 35.88], [2.26, 6.47, 35.7], [1.18, 10.11, 35.63], [3.9, 8.11, 35.45], [3.34, 10.46, 34.19], [1.61, 8.45, 34.08], [-5.23, 9.87, 33.64], [3.46, 8.63, 33.64], [-4.63, 13.77, 33.2], [-6.35, 11.76, 33.09], [3.0, 9.1, 31.83], [-4.22, 12.15, 31.61], [-0.32, 0.85, 31.6], [0.41, 7.39, 31.45], [-4.25, 13.8, 29.98], [-6.04, 11.46, 29.58], [3.41, 8.65, 29.63], [-5.12, 9.75, 29.31], [3.22, 10.8, 29.56], [1.27, 8.29, 28.89], [-8.23, 5.24, 27.74], [2.3, 6.33, 27.8], [1.65, 10.05, 27.6], [3.97, 9.19, 27.33], [-1.59, 6.54, 46.57], [-3.7, 4.11, 45.93], [-3.87, 6.31, 45.97], [-2.93, 2.51, 45.54], [-4.46, 8.28, 45.17], [-6.16, 5.77, 45.43], [-1.14, 7.42, 43.85], [-5.25, 4.1, 43.84], [-1.31, 5.04, 43.8], [-3.55, 5.71, 43.57], [-4.17, 8.0, 42.26], [-5.87, 5.93, 42.25], [-2.78, 2.43, 41.68], [-4.01, 6.17, 41.76], [-2.19, 6.35, 41.3], [-3.92, 4.34, 41.19], [-4.48, 6.69, 39.93], [-1.76, 4.69, 39.75], [-2.84, 8.34, 39.68], [-7.06, 4.88, 39.5], [-1.83, 6.41, 38.25], [-3.72, 4.03, 38.14], [-4.01, 6.16, 37.69], [-2.77, 2.44, 37.69], [-4.3, 8.3, 37.24], [-6.2, 5.91, 37.14], [-0.97, 7.44, 35.88], [-5.19, 3.99, 35.7], [-6.27, 7.63, 35.63], [-3.55, 5.63, 35.45], [-4.11, 7.98, 34.19], [-5.83, 5.97, 34.08], [-2.75, 2.43, 33.64], [-3.99, 6.15, 33.64], [-2.15, 6.32, 33.2], [-3.87, 4.32, 33.09], [-4.44, 6.68, 31.83], [-1.74, 4.69, 31.7], [-2.8, 8.27, 31.49], [-7.11, 4.87, 31.39], [-1.85, 6.45, 30.29], [-3.77, 4.02, 30.22], [-4.03, 6.03, 29.29], [-2.77, 2.46, 29.85], [-4.04, 8.26, 29.01], [-6.24, 6.19, 29.28], [-0.95, 6.87, 27.9], [-5.08, 3.02, 27.42], [-7.09, 7.61, 27.59], [-4.04, 5.01, 27.19], [0.89, 11.5, 46.57], [-1.22, 9.08, 45.93], [-1.38, 11.27, 45.97], [-0.44, 7.48, 45.54], [-1.98, 13.25, 45.17], [-3.68, 10.74, 45.43], [-3.62, 2.45, 43.85], [-2.77, 9.06, 43.84], [1.18, 10.0, 43.8], [-1.07, 10.67, 43.57], [-1.68, 12.96, 42.26], [-3.38, 10.89, 42.25], [-0.3, 7.39, 41.68], [-1.53, 11.14, 41.76], [0.29, 11.31, 41.3], [-1.43, 9.3, 41.19], [-1.99, 11.65, 39.93], [0.72, 9.65, 39.75], [-5.32, 3.37, 39.68], [-4.57, 9.84, 39.5], [0.65, 11.38, 38.25], [-1.24, 8.99, 38.14], [-1.53, 11.13, 37.69], [-0.29, 7.4, 37.69], [-1.82, 13.26, 37.24], [-3.71, 10.88, 37.14], [-3.45, 2.48, 35.88], [-2.7, 8.95, 35.7], [-3.78, 12.59, 35.63], [-1.07, 10.6, 35.45], [-1.63, 12.94, 34.19], [-3.35, 10.94, 34.08], [-0.27, 7.39, 33.64], [-1.51, 11.11, 33.64], [0.34, 11.29, 33.2], [-1.39, 9.28, 33.09], [-1.99, 11.62, 31.81], [0.74, 9.64, 31.64], [-5.36, 3.4, 31.67], [-4.56, 9.86, 31.16], [0.58, 11.45, 30.21], [-1.15, 8.95, 29.86], [-1.55, 11.11, 29.56], [-0.27, 7.24, 29.61], [-6.73, 3.39, 29.0], [-3.62, 10.78, 28.6], [-2.98, 2.39, 27.95], [-2.14, 8.89, 27.64], [-4.07, 12.89, 27.78], [-0.54, 10.55, 27.24]], "largest_force_eV_per_A": 0.01}, "run_times": ["structure search with the learned potential PET-MAD and D3 (260 atoms): 464 s on 16 vCPUs (AMD EPYC).", "r²SCAN+rVV10 potentials and edges of a bulk crystal in our DFT code, 2 runs (2 to 20 atoms): 9 to 10 s each on 16 vCPUs (AMD EPYC, Intel Xeon).", "HSE06 band edges of a bulk crystal in our DFT code (2 atoms): 9 s on 16 vCPUs (AMD EPYC).", "HSE06 band edges of a bulk crystal in our DFT code (20 atoms): 14 s on 60 vCPUs (Intel Xeon).", "r²SCAN+rVV10 relaxation of a slab in our DFT code, 5 runs (60 to 260 atoms): 26 to 1,324 s each on 16 vCPUs (AMD EPYC, Intel Xeon).", "r²SCAN+rVV10 single point of a slab in our DFT code, 5 runs (60 to 260 atoms): 39 to 499 s each on 16 vCPUs (Intel Xeon)."]}